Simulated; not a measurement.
{"formula": "Mg2Ir3PtGe4", "space_group": "P-4m2", "property": "plasma frequency and Fermi velocity", "method": {"name": "r²SCAN", "program": "The DFT code and BoltzTraP2 26.3.1", "known_error": "In our tests on 28 metals, its plasma frequencies missed the measured ones by 13% in the median and were mostly too high, most of all in the magnets Fe and FeSn, at 1.7 and 2.6 times the measured."}, "notes": ["BoltzTraP2 interpolated the bands from 767 irreducible k-points. The sums over the Fermi surface are at 300 K, without spin–orbit coupling. The plasma frequency is Drude's, unscreened. All electrons are taken to have one mean free path λ, which isn't calculated. Correlations that make electrons heavier are left out."], "values": {"plasma_frequency_eV": 4.01, "rms_fermi_velocity_1e5_m_per_s": 5.16, "resistivity_times_mean_free_path_1e-16_ohm_m2": 16.8, "lowest_plasma_frequency_eV": 2.95, "highest_plasma_frequency_eV": 4.44, "resistivity_times_mean_free_path_along_best_axis_1e-16_ohm_m2": 13.5, "resistivity_times_mean_free_path_along_worst_axis_1e-16_ohm_m2": 33.1}, "structure": {"cell": {"a": 3.977, "c": 10.776}, "sites": [["Mg", "2g", 0, 0.5, 0.2524], ["Pt", "1a", 0, 0, 0], ["Ir", "1b", 0.5, 0.5, 0], ["Ir", "2g", 0, 0.5, 0.6381], ["Ge", "1c", 0.5, 0.5, 0.5], ["Ge", "1d", 0, 0, 0.5], ["Ge", "2g", 0, 0.5, 0.8621]], "relaxed_in": "r²SCAN", "starting_structure": "a guess, made by putting other elements into a known structure and scaling its cell"}, "ground_state": {"method": "r²SCAN", "program": "dft", "energy_above_hull_meV_per_atom": 121, "magnetic_order": "none"}, "notes_on_the_results": {"notes": ["The plasma frequency is 4.44 eV in the ab plane and 2.95 along c, with a root mean square of 4.01. On their own k-mesh, these sums have 0.39 states per eV and atom at the Fermi level.", "The resistivity times λ is 13.5 × 10⁻¹⁶ Ω m² in the ab plane and 33.1 along c, with a harmonic mean of 16.8."]}, "run_times": {"this_property": ["r²SCAN single point with band energies (10 atoms, 256 k-points, bands at 56 k-points): 25 s on 4 vCPUs (AMD EPYC).", "r²SCAN single point with band energies, 6 runs (10 atoms, 256 k-points): from 10 s (bands at 126 k-points) to 24 s (bands at 767 k-points) on 16 vCPUs (AMD EPYC), summing to 98 s.", "BoltzTraP2, band interpolation and Boltzmann transport, 4 runs (10 atoms): from 5 s (6 bands, 56 irreducible k-points) to 15 s (8 bands, 767 irreducible k-points) on 4 vCPUs (AMD EPYC), summing to 33 s.", "Together these used 30 vCPU-minutes."]}}